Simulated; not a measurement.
{"material": "P6₃/mmc MoTe₂(0001) on Fm-3m MgO(100)", "family": "junctions of semiconductors and insulators", "design": {"substrate": "MgO", "film": "MoTe2", "fit": 1}, "method": "One abrupt interface between two stoichiometric slabs in vacuum, at 0 K, with the film strained to the substrate. Indices are on the axes of each space group's standard setting. Each crystal was relaxed beforehand in r²SCAN+rVV10 in VASP. The learned potential PET-MAD ranked its faces and endings, and with D3 chose the arrangement, and but for magnetic metals and some other magnets set the film's thinning and inner displacements and each slab's far face, which DFT holds as they are. r²SCAN+rVV10 in our DFT code (PAW, 480 eV, dipole correction) relaxed up to 6 Å on each side of the interface, and the same atoms of each slab alone, for up to three pairs of endings. The values are those of the pair with the highest work of separation less the cost of its two cuts, which is the potential's less what the bare slabs gain in DFT. Band edges are those of the unstrained bulk crystals in HSE06, plus any spin–orbit shift from r²SCAN in VASP, lined up by the atoms' potentials in each slab's middle, and followed to the interface along any field there.", "check_against_measurements": {"summary": "The valence offsets were compared with published measurements on 103 pairs, whatever face was measured, and the conduction offsets on 40, many of them derived from measured gaps. They were 0.91 and 0.93 eV off (root mean square). Half of the valence offsets were within 0.38 eV, but 19 missed by over 1 eV, and the worst by 3.9 eV. Sorted afterwards, those with a face that is said to be made neutral by a partly filled plane, or with a warning of a field, did no better than predicting no change, and those with a gap of over 6 eV were about 1.2 eV off. The work and the dipole are unchecked. About a fifth of the library was added after this comparison: most of its magnets, ordered alloys and semimetals, every crystal of over 24 atoms, and those with Pr, Nd or a noble gas.", "properties": {"valence offset": {"bar": "missed, with a mean error in a change of 0.92 eV, against a bar of 0.35 and 1.76 for predicting no change", "least_change_taken_as_resolved": "0.95 eV"}, "conduction offset": {"bar": "missed, with a mean error in a change of 0.70 eV, against a bar of 0.35 and 1.42 for predicting no change", "least_change_taken_as_resolved": "0.95 eV"}}}, "known_limit": "Our DFT code often warns that a k-mesh, which is shifted off Γ, lacks the crystal's symmetry. For 107 bulk crystals with that warning, the HSE06 gaps were within 0.1 eV of VASP's. Its effect on the slabs is untested.", "warnings": ["Nothing tests how far the two crystals would react in time, or whether this interface could be grown. Other faces, endings or oxygen contents can give very different values."], "substrate": {"formula": "MgO", "space_group": "Fm-3m", "lattice_lengths_A": [4.185, 4.185, 4.185], "face": "(100)", "cells_in_the_ending": 1, "outer_planes_before_relaxing": "MgO, MgO at 2.1 Å", "on_the_relaxed_bare_face": "each element's outermost atom lies at a depth of 0.0 Å for O and 0.0 Å for Mg", "hse06_gap_eV": 6.69, "r2scan_rvv10_gap_without_spin_orbit_coupling_eV": 5.78, "spin_orbit_coupling_included": false, "bare_ionisation_energy_eV": 6.3, "bare_electron_affinity_eV": -0.39}, "film": {"formula": "MoTe2", "space_group": "P6_3/mmc", "lattice_lengths_A": [3.546, 3.546, 14.239], "face": "(0001)", "cells_in_the_ending": 1, "outer_planes_before_relaxing": "Te, Mo at 1.8 Å", "on_the_relaxed_bare_face": "each element's outermost atom lies at a depth of 0.0 Å for Te and 1.8 Å for Mo", "note": "The lattice lengths are the unstrained crystal's, and the bare levels the strained film's.", "hse06_gap_eV": 1.21, "r2scan_rvv10_gap_without_spin_orbit_coupling_eV": 0.9, "spin_orbit_coupling_included": true, "bare_ionisation_energy_eV": 5.06, "bare_electron_affinity_eV": 3.85}, "fit": "5 cells of MoTe₂(0001) on 6 of MgO(100), with [1-100] along [011], in 52.5 Å² and 168 atoms; the film is strained by +0.1% and −3.6% in the plane and +1.6% along its normal", "values": {"valence_offset_eV": 1.22, "conduction_offset_eV": -4.26, "work_of_separation_J_per_m2": 0.41, "shortest_distance_across_A": 3.29, "interface_dipole_eV": -0.01, "alignment": "straddling (type I), with the lower conduction edge in MoTe₂ and the higher valence edge in MoTe₂"}, "standard_errors": {}, "definitions": {"valence_offset_eV": "The film's valence edge less the substrate's.", "conduction_offset_eV": "The film's conduction edge less the substrate's.", "work_of_separation_J_per_m2": "The energy to part the interface into two relaxed slabs, with the film still strained.", "shortest_distance_across_A": "The shortest distance between an atom of the substrate and one of the film.", "interface_dipole_eV": "How far joining raises the film's levels against the substrate's, from where a common vacuum level puts them."}, "search": ["the learned potential PET-MAD, with D3's dispersion, relaxed 32 placings, and has a work of separation of 0.62 J/m² for this one", "MgO ends, before relaxing and in one cell of its face, in MgO, MgO at 2.1 Å", "MoTe₂ ends, before relaxing and in one cell of its face, in Te, Mo at 1.8 Å"], "other_endings": [], "bonding": "shortest distance across 3.29 Å (Te–Mg, the film's atom first); contacts within 1.17 times their covalent radii and 0.7 Å of both atoms' shortest: none", "structure": {"cell_A": [[-5.918, 0.0, 0.0], [-2.959, -8.877, 0.0], [0.0, 0.0, 60.48]], "symbols": "Mg O Mg O Mg O Mg O Mg O Mg O Mg O Mg O Mg O Mg O Mg O Mg O Mg O Mg O Mg O Mg O Mg O Mg O Mg O Mg O Mg O Mg O Mg O Mg O Mg O Mg O Mg O Mg O Mg O Mg O Mg O Mg O Mg O Mg O Mg O Mg O Mg O Mg O Mg O Mg O Mg O Mg O Mg O Mg O Mg O Mg O Mg O Mg O Mg O Mg O Mg O Mg O Mg O Mg O Te Mo Te Te Mo Te Te Mo Te Te Mo Te Te Mo Te Te Mo Te Te Mo Te Te Mo Te Te Mo Te Te Mo Te Te Mo Te Te Mo Te Te Mo Te Te Mo Te Te Mo Te Te Mo Te Te Mo Te Te Mo Te Te Mo Te Te Mo Te", "substrate_atoms": 108, "positions_from_the_learned_potential_A": [[-5.92, -5.92, 7.68], [-4.44, -4.44, 7.66], [-4.44, -4.44, 9.77], [-5.92, -5.92, 9.79], [-2.96, -2.96, 11.86], [-4.44, -4.44, 11.88], [-4.44, -4.44, 13.96], [-5.92, -2.96, 13.96], [-5.92, -5.92, 16.05], [-4.44, -4.44, 16.05], [-4.44, -4.44, 18.15], [-2.96, -5.92, 18.15], [-5.92, -5.92, 20.25], [-4.44, -4.44, 20.22], [-4.44, -4.44, 22.35], [-5.92, -5.92, 22.31], [-5.91, -5.92, 24.46], [-4.44, -4.44, 24.41], [-5.92, -2.96, 7.68], [-4.44, -1.48, 7.66], [-4.44, -1.48, 9.77], [-5.92, -2.96, 9.79], [-2.96, -0.0, 11.86], [-4.44, -1.48, 11.88], [-4.44, -1.48, 13.96], [-5.92, -0.0, 13.96], [-5.92, -2.96, 16.05], [-4.44, -1.48, 16.05], [-4.44, -1.48, 18.15], [-2.96, -2.96, 18.15], [-5.92, -2.96, 20.25], [-4.44, -1.48, 20.22], [-4.44, -1.48, 22.35], [-5.92, -2.96, 22.31], [-5.91, -2.96, 24.46], [-4.44, -1.48, 24.41], [-2.96, -5.92, 7.68], [-1.48, -4.44, 7.66], [-1.48, -4.44, 9.77], [-2.96, -5.92, 9.79], [-5.92, -2.96, 11.86], [-1.48, -4.44, 11.88], [-1.48, -4.44, 13.96], [-2.96, -2.96, 13.96], [-2.96, -5.92, 16.05], [-1.48, -4.44, 16.05], [-1.48, -4.44, 18.15], [-5.92, -5.92, 18.15], [-2.96, -5.92, 20.25], [-7.4, -4.44, 20.22], [-7.39, -4.44, 22.35], [-2.96, -5.92, 22.31], [-2.96, -5.92, 24.43], [-7.39, -4.44, 24.42], [-2.96, -2.96, 7.68], [-1.48, -1.48, 7.66], [-1.48, -1.48, 9.77], [-2.96, -2.96, 9.79], [-0.0, -0.0, 11.86], [-1.48, -1.48, 11.88], [-1.48, -1.48, 13.96], [-2.96, -0.0, 13.96], [-2.96, -2.96, 16.05], [-1.48, -1.48, 16.05], [-1.48, -1.48, 18.15], [-5.92, -2.96, 18.15], [-2.96, -2.96, 20.25], [-1.48, -1.48, 20.22], [-1.47, -1.48, 22.35], [-2.96, -2.96, 22.31], [-2.96, -2.96, 24.43], [-1.47, -1.48, 24.41], [-2.96, -0.0, 7.68], [-4.44, -7.4, 7.66], [-4.44, -7.4, 9.77], [-2.96, -0.0, 9.79], [-2.96, -5.92, 11.86], [-4.44, -7.4, 11.88], [-4.44, -7.4, 13.96], [-5.92, -5.92, 13.96], [-5.92, -8.88, 16.05], [-4.44, -7.4, 16.05], [-4.44, -7.4, 18.15], [-0.0, -0.0, 18.15], [-2.96, -0.0, 20.25], [-4.44, -7.4, 20.22], [-4.44, -7.4, 22.35], [-2.96, -0.0, 22.31], [-2.95, -0.01, 24.44], [-4.44, -7.4, 24.41], [-0.0, -0.0, 7.68], [-7.4, -7.4, 7.66], [-7.4, -7.4, 9.77], [-0.0, -0.0, 9.79], [-5.92, -5.92, 11.86], [-7.4, -7.4, 11.88], [-7.4, -7.4, 13.96], [-2.96, -5.92, 13.96], [0.0, 0.0, 16.05], [-7.4, -7.4, 16.05], [-7.4, -7.4, 18.15], [-5.92, -8.88, 18.15], [-8.88, -8.88, 20.25], [-7.4, -7.4, 20.22], [-7.39, -7.4, 22.35], [-8.87, -8.88, 22.31], [-8.87, -8.87, 24.45], [-7.39, -7.4, 24.41], [-5.02, -4.49, 52.82], [-5.99, -2.72, 51.0], [-5.02, -4.49, 49.19], [-5.97, -2.72, 45.69], [-5.01, -4.5, 43.87], [-5.97, -2.72, 42.05], [-5.0, -4.49, 38.45], [-5.97, -2.71, 36.63], [-5.0, -4.48, 34.82], [-5.95, -2.72, 31.29], [-4.98, -4.49, 29.47], [-5.94, -2.72, 27.66], [-7.98, -6.27, 52.82], [-3.03, -4.49, 51.0], [-7.98, -6.27, 49.19], [-3.01, -4.5, 45.69], [-7.96, -6.27, 43.87], [-3.01, -4.5, 42.05], [-7.96, -6.26, 38.45], [-3.01, -4.48, 36.63], [-7.96, -6.26, 34.82], [-2.98, -4.49, 31.28], [-7.93, -6.27, 29.47], [-2.99, -4.49, 27.67], [-5.02, -0.94, 52.82], [-3.03, -8.04, 51.0], [-5.02, -0.94, 49.19], [-3.01, -8.05, 45.69], [-5.01, -0.95, 43.87], [-3.01, -8.05, 42.05], [-5.0, -0.93, 38.45], [-3.01, -8.04, 36.63], [-5.0, -0.93, 34.82], [-2.99, -8.04, 31.28], [-4.98, -0.94, 29.47], [-2.99, -8.05, 27.66], [-5.02, -8.04, 52.82], [-5.99, -6.27, 51.0], [-5.02, -8.04, 49.19], [-5.97, -6.27, 45.69], [-5.01, -8.05, 43.87], [-5.97, -6.27, 42.05], [-5.0, -8.04, 38.45], [-5.97, -6.26, 36.63], [-5.0, -8.03, 34.82], [-5.95, -6.27, 31.29], [-4.98, -8.04, 29.47], [-5.94, -6.26, 27.66], [-2.06, -2.72, 52.82], [-3.03, -0.94, 51.0], [-2.06, -2.72, 49.19], [-3.01, -0.95, 45.69], [-2.05, -2.72, 43.87], [-3.01, -0.95, 42.05], [-2.04, -2.71, 38.45], [-3.01, -0.93, 36.63], [-2.05, -2.71, 34.82], [-2.98, -0.94, 31.28], [-2.02, -2.71, 29.47], [-2.99, -0.93, 27.66]], "relaxed_positions_A": [[-5.92, -5.92, 7.68], [-4.44, -4.44, 7.66], [-4.44, -4.44, 9.77], [-5.92, -5.92, 9.79], [-2.96, -2.96, 11.86], [-4.44, -4.44, 11.88], [-4.44, -4.44, 13.96], [-5.92, -2.96, 13.96], [-5.92, -5.92, 16.05], [-4.44, -4.44, 16.05], [-4.44, -4.44, 18.15], [-2.96, -5.92, 18.15], [-5.92, -5.92, 20.25], [-4.44, -4.44, 20.25], [-4.44, -4.44, 22.35], [-5.92, -5.92, 22.34], [-5.92, -5.92, 24.44], [-4.44, -4.44, 24.46], [-5.92, -2.96, 7.68], [-4.44, -1.48, 7.66], [-4.44, -1.48, 9.77], [-5.92, -2.96, 9.79], [-2.96, -0.0, 11.86], [-4.44, -1.48, 11.88], [-4.44, -1.48, 13.96], [-5.92, 0.0, 13.96], [-5.92, -2.96, 16.05], [-4.44, -1.48, 16.05], [-4.44, -1.48, 18.15], [-2.96, -2.96, 18.15], [-5.92, -2.96, 20.25], [-4.44, -1.48, 20.25], [-4.44, -1.48, 22.35], [-5.92, -2.96, 22.34], [-5.92, -2.96, 24.44], [-4.44, -1.48, 24.47], [-2.96, -5.92, 7.68], [-1.48, -4.44, 7.66], [-1.48, -4.44, 9.77], [-2.96, -5.92, 9.79], [-5.92, -2.96, 11.86], [-1.48, -4.44, 11.88], [-1.48, -4.44, 13.96], [-2.96, -2.96, 13.96], [-2.96, -5.92, 16.05], [-1.48, -4.44, 16.05], [-1.48, -4.44, 18.15], [-5.92, -5.92, 18.15], [-2.96, -5.92, 20.25], [-7.4, -4.44, 20.25], [-7.4, -4.44, 22.35], [-2.96, -5.92, 22.34], [-2.96, -5.92, 24.43], [-7.4, -4.44, 24.46], [-2.96, -2.96, 7.68], [-1.48, -1.48, 7.66], [-1.48, -1.48, 9.77], [-2.96, -2.96, 9.79], [-0.0, -0.0, 11.86], [-1.48, -1.48, 11.88], [-1.48, -1.48, 13.96], [-2.96, 0.0, 13.96], [-2.96, -2.96, 16.05], [-1.48, -1.48, 16.05], [-1.48, -1.48, 18.15], [-5.92, -2.96, 18.15], [-2.96, -2.96, 20.25], [-1.48, -1.48, 20.25], [-1.48, -1.48, 22.35], [-2.96, -2.96, 22.34], [-2.96, -2.96, 24.43], [-1.48, -1.48, 24.47], [-2.96, -0.0, 7.68], [-4.44, -7.4, 7.66], [-4.44, -7.4, 9.77], [-2.96, -0.0, 9.79], [-2.96, -5.92, 11.86], [-4.44, -7.4, 11.88], [-4.44, -7.4, 13.96], [-5.92, -5.92, 13.96], [-5.92, -8.88, 16.05], [-4.44, -7.4, 16.05], [-4.44, -7.4, 18.15], [0.0, 0.0, 18.15], [-2.96, -0.0, 20.25], [-4.44, -7.4, 20.25], [-4.44, -7.4, 22.35], [-2.96, -0.0, 22.34], [-2.96, -0.0, 24.44], [-4.44, -7.4, 24.47], [-0.0, -0.0, 7.68], [-7.4, -7.4, 7.66], [-7.4, -7.4, 9.77], [-0.0, -0.0, 9.79], [-5.92, -5.92, 11.86], [-7.4, -7.4, 11.88], [-7.4, -7.4, 13.96], [-2.96, -5.92, 13.96], [0.0, 0.0, 16.05], [-7.4, -7.4, 16.05], [-7.4, -7.4, 18.15], [-5.92, -8.88, 18.15], [-8.88, -8.88, 20.25], [-7.4, -7.4, 20.25], [-7.4, -7.4, 22.35], [-8.88, -8.88, 22.34], [-8.88, -8.88, 24.44], [-7.4, -7.4, 24.47], [-4.99, -4.51, 52.88], [-5.96, -2.73, 51.06], [-4.99, -4.5, 49.25], [-5.94, -2.73, 45.74], [-4.98, -4.51, 43.93], [-5.94, -2.74, 42.11], [-4.97, -4.5, 38.51], [-5.94, -2.72, 36.69], [-4.97, -4.5, 34.87], [-5.93, -2.72, 31.36], [-4.96, -4.5, 29.54], [-5.92, -2.73, 27.73], [-7.95, -6.28, 52.88], [-3.0, -4.5, 51.06], [-7.95, -6.28, 49.25], [-2.98, -4.51, 45.74], [-7.93, -6.29, 43.93], [-2.98, -4.51, 42.11], [-7.93, -6.27, 38.51], [-2.98, -4.5, 36.69], [-7.93, -6.27, 34.87], [-2.96, -4.5, 31.35], [-7.91, -6.28, 29.54], [-2.97, -4.5, 27.73], [-4.99, -0.95, 52.88], [-3.0, -8.05, 51.06], [-4.99, -0.95, 49.25], [-2.98, -8.06, 45.74], [-4.98, -0.96, 43.93], [-2.98, -8.06, 42.11], [-4.97, -0.95, 38.51], [-2.98, -8.05, 36.69], [-4.97, -0.95, 34.87], [-2.96, -8.05, 31.36], [-4.96, -0.95, 29.54], [-2.97, -8.06, 27.73], [-4.99, -8.06, 52.88], [-5.96, -6.28, 51.06], [-4.99, -8.05, 49.25], [-5.94, -6.29, 45.74], [-4.98, -8.06, 43.93], [-5.94, -6.29, 42.11], [-4.97, -8.05, 38.51], [-5.94, -6.27, 36.69], [-4.97, -8.05, 34.87], [-5.93, -6.27, 31.36], [-4.96, -8.04, 29.54], [-5.92, -6.26, 27.73], [-2.03, -2.73, 52.88], [-3.0, -0.95, 51.06], [-2.03, -2.73, 49.25], [-2.98, -0.96, 45.74], [-2.02, -2.73, 43.93], [-2.98, -0.96, 42.11], [-2.01, -2.72, 38.51], [-2.98, -0.95, 36.69], [-2.01, -2.72, 34.87], [-2.96, -0.95, 31.36], [-1.99, -2.72, 29.54], [-2.97, -0.93, 27.73]], "largest_force_eV_per_A": 0.047}, "run_times": ["structure search with the learned potential PET-MAD and D3 (168 atoms): 221 s on 16 vCPUs (AMD EPYC).", "r²SCAN+rVV10 potentials and edges of a bulk crystal in our DFT code, 2 runs (2 to 6 atoms): 4 to 6 s each on 16 vCPUs (AMD EPYC, Intel Xeon).", "HSE06 band edges of a bulk crystal in our DFT code, 2 runs (2 to 6 atoms): 4 to 31 s each on 16 vCPUs (AMD EPYC, Intel Xeon).", "r²SCAN+rVV10 relaxation of a slab in our DFT code, 3 runs (60 to 168 atoms): 30 to 1,479 s each on 16 vCPUs (AMD EPYC).", "r²SCAN+rVV10 single point of a slab in our DFT code, 3 runs (60 to 168 atoms): 26 to 563 s each on 16 vCPUs (AMD EPYC, Intel Xeon)."]}